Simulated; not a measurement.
{"formula": "Ba5Pt2Sn", "space_group": "I4/mcm", "property": "magnetic ground state among collinear orders", "method": {"name": "r²SCAN", "program": "dft", "known_error": "On metals with no moment on V to Ni or in an f shell in our tests, it told rightly whether a magnet has a net moment or is an antiferromagnet in 4 of 7, gave moments to 7 of 18 that have no magnetic order, and made weak magnets' moments several times too large. Its competing phases and elements may have used any of our builds. Put on one zero, their energies agreed within 0.13 meV per atom in nine of ten, but about one magnetic run in fifty ended in another state."}, "notes": ["The values with spin–orbit coupling rest on a further run, with no atom moved and the spins started along c. All the others leave it out."], "caution": "Some of these results are doubtful; see the notes after them.", "structure": {"cell": {"a": 8.621, "c": 15.922}, "sites": [["Ba", "4c", 0, 0, 0], ["Ba", "16l", 0.1721, 0.6721, 0.1346], ["Pt", "8h", 0.3805, 0.8805, 0], ["Sn", "4a", 0, 0, 0.25]], "relaxed_in": "r²SCAN", "starting_structure": "a guess, made by putting other elements into another crystal's structure, and relaxing or resizing it with learned potentials"}, "values": {"magnetic_order": "ferromagnetic", "kind_of_order_is_decided_in_this_method": false, "net_moment_μB_per_formula_unit": 0.26, "magnetisation_T": 0.01, "spin_polarisation_at_fermi_level_percent": -7, "with_spin_orbit": {"net_spin_moment_μB_per_formula_unit": 0.25}, "without_it_on_the_same_k_points": {"net_spin_moment_μB_per_formula_unit": 0.27}, "list_of_orders": [{"order": "parallel spins", "energy_meV_per_magnetic_atom": 0}, {"order": "no moments", "energy_meV_per_magnetic_atom": 5.2}]}, "ground_state": {"method": "r²SCAN", "program": "dft", "energy_above_hull_meV_per_atom": 23}, "notes_on_the_results": {"notes": ["By their coarse meshes of k-points, the list's energies can be several meV off.", "The polarisation is averaged over about 0.1 eV, and is negative since it favours the minority spin.", "The magnetic order is undecided, since the lowest states are too close to rank with confidence. The values are for one of them. The moment lies between the atoms. DFT often gives a metal weak moments that the real one lacks, so this one's may not be real.", "No state is clearly lower than this one, of those found from seven collinear starts. The list's distances and energies, per Pt, are from rougher runs with fewer k-points, on the structure relaxed from parallel spins. With the two compared states relaxed and with the full k-points, the best other state lies 3.4 meV per Pt higher. Most of the moment lies outside the spheres of the atoms that count as magnetic, so these energies aren't couplings between those atoms' spins. One rougher run, whose opposed spins are slight within the atomic spheres, ended 2.5 meV per Pt above parallel spins, and isn't counted among the other states."]}}